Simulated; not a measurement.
{"property": "segregation of a dopant, solute or vacancy to a planar fault", "host": "Ti", "host_structure": "hcp", "fault": "I2 stacking fault on (0 0 0 1)", "guest": "interstitial He", "series": ["Interstitials at the I2 stacking fault on (0 0 0 1) in hcp Ti"], "definition": "A segregation energy is that of the cell with the guest at a site, less that with it at the reference, 10.5 Å from the fault's middle. A negative one means that the fault binds the guest.", "method": "r²SCAN in our DFT code, with plane waves and PAW, in a fixed periodic cell of 120 sites, in which the faults lie 23 Å apart and the guest 10.2 Å from its images. The learned potential PET-MAD, which knows no charge, relaxed 12 starts, in the empty spheres near the fault and far from it. r²SCAN relaxed every atom from 6 starts, among them the potential's lowest forms, keeping each start's symmetry. The plane waves faded out smoothly about a cutoff of 360 eV, with Gaussian smearing of 0.2 eV, and energies are taken to zero width. It was relaxed on 3×3×1 k-points, and its energy is on 6×6×2. Our DFT code's search for lower electronic states ran on each final structure, on the coarser mesh, and included magnetic ones. PBEsol and RPBE repeated the main sites as single points on r²SCAN's structures, at 330 and 330 eV. The structures were scaled by 0.989 for PBEsol and 1.011 for RPBE, which brings the pure host to that functional's own volume. As one of a random few per cent, r²SCAN's single points were repeated in VASP 6.6.1, at 520 eV and from our DFT code's moments, on the coarser mesh and with our DFT code's change to the finer one added. There is no spin–orbit coupling, and no vibration or temperature. Neighbours are listed out to 3.51 Å, or to 1.22 times the nearest one's distance if that is more.", "known_errors": "These segregation energies haven't been checked against measurements. Wider or longer cells, or denser k-meshes, moved the energies of ten substitutional solutes in nonmagnetic elemental metals by 0.005 eV (5%) on average, and at most by 0.02. Larger cells weren't tried in compounds. A search with three times the starts and no symmetry changed one of 13 cases drawn at random, none of them an interstitial, by over 0.01 eV. That was Ni in TiN, by 0.06, which can leave its site in several directions. A metal's expansion is an estimate, corrected by the finer mesh's stress and a guessed stiffness, and can differ by 0.05 Å from its relaxed structure's.", "segregation_energy_on_the_lowest_site_found_in_the_fault's_own_layers_eV": {"r2SCAN": -0.507, "PBEsol": -0.428, "RPBE": -0.429, "r2SCAN in VASP": -0.52}, "agreement": "The methods agree on the sign. They span 0.092, or 20% of their mean size.", "sites": [{"height_ang": -0.56, "segregation_energy_eV": {"r2SCAN": -0.507, "PBEsol": -0.428, "RPBE": -0.429, "r2SCAN in VASP": -0.52}, "r2SCAN": {"neighbours_ang": "1 Ti at 1.963, 3 Ti at 1.983, 5 Ti at 3.415, 4 Ti at 3.420, 3 Ti at 3.451", "segregation_on_the_coarser_mesh_eV": -0.496}}, {"height_ang": -1.75, "segregation_energy_eV": {"r2SCAN": -0.431}, "r2SCAN": {"neighbours_ang": "4 Ti at 1.971, 3 Ti at 3.398, 9 Ti at 3.437", "segregation_on_the_coarser_mesh_eV": -0.423}}, {"height_ang": -2.83, "segregation_energy_eV": {"r2SCAN": -0.059}, "r2SCAN": {"neighbours_ang": "1 Ti at 1.873, 3 Ti at 2.014, 1 Ti at 3.032, 6 Ti at 3.391, 3 Ti at 3.431", "segregation_on_the_coarser_mesh_eV": -0.062}}, {"height_ang": -4.15, "segregation_energy_eV": {"r2SCAN": 0.034}, "r2SCAN": {"neighbours_ang": "1 Ti at 1.880, 3 Ti at 2.009, 1 Ti at 3.002, 3 Ti at 3.393, 6 Ti at 3.411", "segregation_on_the_coarser_mesh_eV": 0.035}}, {"height_ang": -8.83, "segregation_energy_eV": {"r2SCAN": 0.148}, "r2SCAN": {"neighbours_ang": "1 Ti at 1.865, 3 Ti at 2.004, 1 Ti at 3.000, 6 Ti at 3.386, 3 Ti at 3.428", "segregation_on_the_coarser_mesh_eV": 0.146}}, {"height_ang": -10.46, "role": "the reference", "stands_at_eV": 0.0, "r2SCAN": {"neighbours_ang": "3 Ti at 1.840, 3 Ti at 2.938, 3 Ti at 2.963, 3 Ti at 3.377"}}], "relaxation_volume_at_the_reference_from_the_cell's_pressure_r2SCAN_ang3": 6.8, "clean_fault_r2SCAN": {"energy_mJ_per_m2": 343, "expansion_along_the_normal_ang": 0.08, "volume_for_each_site_ang3": 17.38}, "perfect_crystal_r2SCAN": {"space_group": "P6_3/mmc (194)", "unstrained_cell_to_which_the_indices_refer": {"a_ang": 2.936, "b_ang": 2.936, "c_ang": 4.639, "alpha": 90.0, "beta": 90.0, "gamma": 120.0}, "bulk_modulus_at_fixed_shape_and_sites_GPa": 117}, "structures_r2SCAN": {"about": "The atoms are those nearest the guest, in Å from it, with z along the fault's normal.", "cell_ang": [[8.808, -5.085, 0.0], [0.0, 10.17, 0.0], [-1.468, -0.848, 23.278]], "at_a_height_of_-0.56_ang": ["He 0.000 0.000 0.000", "Ti 0.003 0.002 1.963", "Ti -1.611 -0.930 -0.686", "Ti 1.611 -0.930 -0.688", "Ti 0.000 1.860 -0.688", "Ti 0.000 -1.704 -2.959", "Ti 1.477 0.853 -2.958", "Ti -1.475 0.852 -2.959", "Ti -1.475 -2.541 1.744", "Ti -2.938 -0.006 1.744", "Ti 1.482 -2.541 1.744", "Ti -1.459 2.553 1.744", "Ti 2.943 -0.007 1.743", "Ti 1.466 2.552 1.743", "Ti 0.000 -3.394 -0.620", "Ti -2.940 1.697 -0.620", "Ti 2.941 1.698 -0.620", "Ti 0.003 -1.739 4.101", "Ti -1.504 0.872 4.101", "Ti 1.509 0.871 4.100", "Ti -2.964 -1.711 -2.968", "Ti 2.966 -1.712 -2.970", "Ti 0.000 3.425 -2.970", "Ti 4.408 -0.864 -0.614", "Ti 1.456 4.250 -0.614", "Ti 2.954 -3.386 -0.613", "Ti -1.455 4.251 -0.613", "Ti -2.914 -1.683 4.081", "Ti 2.920 -1.682 4.080", "Ti 0.003 3.370 4.080"], "at_the_reference": ["He 0.000 0.000 0.000", "Ti 0.000 1.840 -0.027", "Ti 1.594 -0.920 -0.027", "Ti -1.594 -0.920 -0.028", "Ti 1.496 0.864 2.376", "Ti 0.000 -1.728 2.376", "Ti -1.497 0.864 2.376", "Ti 1.494 0.862 -2.409", "Ti 0.000 -1.725 -2.409", "Ti -1.494 0.862 -2.409", "Ti 2.925 1.689 -0.021", "Ti 0.000 -3.377 -0.021", "Ti -2.925 1.688 -0.021", "Ti -2.947 -1.702 2.320", "Ti 2.947 -1.702 2.320", "Ti 0.000 3.403 2.320", "Ti -2.951 -1.704 -2.361", "Ti 2.950 -1.704 -2.361", "Ti 0.000 3.407 -2.361", "Ti -1.457 4.258 -0.023", "Ti 2.959 -3.391 -0.023", "Ti -0.001 1.696 4.634", "Ti 1.469 -0.849 4.634", "Ti -1.471 -0.849 4.635", "Ti -1.469 -0.848 -4.680", "Ti 1.469 -0.848 -4.680", "Ti 0.000 1.696 -4.680", "Ti -1.467 -4.236 2.309", "Ti 1.467 -4.236 2.308", "Ti -4.402 0.847 2.309"]}, "run_times": ["r²SCAN relaxation of the perfect crystal, in our DFT code (2 atoms): 17 s on 8 vCPUs (AMD EPYC).", "r²SCAN relaxation of a fault, with single points of it and of the perfect crystal, in our DFT code (10 atoms): 127 s on 16 vCPUs (AMD EPYC).", "a search of a guest's sites and forms on the learned potential PET-MAD (120 atoms): 55 s on 16 vCPUs (AMD EPYC).", "r²SCAN runs of the wide cell without a guest, in our DFT code, 2 runs (120 atoms): 194 to 283 s each on 16 vCPUs (AMD EPYC, Intel Xeon).", "r²SCAN relaxation and single point of a guest at one site, in our DFT code, 6 runs (121 atoms): 652 to 5,010 s each on 32 vCPUs (AMD EPYC, AMD EPYC 9755, Intel Xeon).", "PBEsol search for the perfect crystal's volume, in our DFT code (2 atoms): 5 s on 8 vCPUs (AMD EPYC).", "PBEsol single points on r²SCAN's structures, in our DFT code, 2 runs (121 atoms): 588 to 659 s each on 16 vCPUs (AMD EPYC 9755, Intel Xeon).", "RPBE search for the perfect crystal's volume, in our DFT code (2 atoms): 7 s on 8 vCPUs (AMD EPYC).", "RPBE single points on r²SCAN's structures, in our DFT code, 2 runs (121 atoms): 609 to 751 s each on 16 vCPUs (Intel Xeon, Intel Xeon 6975P-C)."]}